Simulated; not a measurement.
{"property": "how strain changes a point defect's energies", "host": "wurtzite GaN", "formula": "GaN", "defect": "S on a site of N paired with an interstitial F", "symbol": "S_N–F_i", "method": "Plane-wave PAW DFT, in a supercell of 156 sites with one k-point away from Γ, Gaussian smearing of 0.01 eV and no symmetry, at 0 K and without vibrations, dispersion or spin–orbit coupling. Each charge starts from its own lowest site, structure and spin, which a search of many sites, rebonded shapes and random moves had found in r²SCAN and HSE06, without strain and with an older build. HSE06 relaxed the atoms to 0.005 eV/Å without strain, and to 0.01 at each strain of the series. DD-r²SCAN and r²SCAN each moved the atoms again, without strain. Each method has its own lattice and elastic constants, and its cutoff's middle is 510 eV in HSE06, 570 eV in DD-r²SCAN and 570 eV in r²SCAN. DD-r²SCAN is a dielectric-dependent global hybrid on r²SCAN, whose 18.4% of exact exchange is the inverse of r²SCAN's optical permittivity. G₀W₀ gives only the slope of the host's gap, on r²SCAN's orbitals and lattice and among 6×6×2 k-points, and warned that its gap or screening isn't converged. Each relaxed cell was searched for lower electronic states. A strained one starts from the unstrained structure and magnetic order, so another form may come lower under strain. Dipoles come from the stress less the perfect supercell's, averaged over the defect's own symmetry.", "known_error": "Against measurements, and as a share of their mean size, HSE06 missed the volumes of 12 dopants in Si, Ge, GaAs and diamond by 20% on average, the pressure shifts of 16 levels in Si, Ge, GaAs and InP by 19%, and the traceless dipoles of 6 defects in Si and diamond by 26%, with every clear sign right. Most of those levels' shifts are largely the band's own. No other host was checked, and so no oxide or nitride.", "definitions": "Strain and stress are positive in tension. The conventional cell's a lies along x and its b in the plane of x and y, and tensors are listed as xx, yy, zz, yz, xz and xy. The elastic dipole is minus the formation energy's slope in the strain, with the atoms' chemical potentials fixed. The relaxation volume is that energy's slope in the pressure, where 1 Å³ is 6.24 meV/GPa. It's the crystal's change of volume at a fixed number of sites. An atom's listed neighbours are only its nearest, and may leave out bonds that are over about a tenth longer. Under biaxial strain the crystal is a film on the named plane with a free face, and under uniaxial stress a bar along the named direction with free sides, both by linear elasticity. Slopes are for the printed orientation under each equivalent plane or direction. The series takes at each sign the one that lowers the energy most, as if the defect could turn. The values hold only for the printed form and its copies under the host's symmetry. Any form on an unlike site or along an unlike bond (basal instead of along c, or the reverse) wasn't strained, though it can lie close in energy and have slopes of the other sign.", "notes": ["By the search it can also take the charge +2, at which it wasn't strained."], "host_crystal": {"space_group": "P6_3mc", "a_b_c_Å": {"HSE06": [3.185, 3.185, 5.178], "DD-r²SCAN": [3.171, 3.171, 5.157], "r²SCAN": [3.184, 3.184, 5.184]}, "volume_per_atom_Å3": {"HSE06": 11.37, "DD-r²SCAN": 11.23, "r²SCAN": 11.38}, "bulk_modulus_GPa": {"HSE06": 199, "DD-r²SCAN": 209, "r²SCAN": 196}, "elastic_constants_in_HSE06_GPa": {"C11": 368, "C12": 134, "C13": 96, "C33": 402, "C44": 101, "C66": 117}, "band_gap_eV": {"HSE06": 3.22, "DD-r²SCAN": 3.81, "r²SCAN": 2.37}, "gap_under_pressure_meV_per_GPa": {"HSE06": 38.6, "DD-r²SCAN": 37.6, "r²SCAN": 35.7, "G₀W₀": 46.2}}, "states": [{"charge": 0, "net_spin_μB": 0, "structure_in_HSE06": {"point_group_within_0.1_Å": "m", "in_words": "One F lies between the sites, with 3 Ga at 1.98 to 2.07 Å, 1 S at 2.34 Å and 2 N at 2.35 Å. One S has 4 Ga at 2.18 to 2.33 Å and 1 F at 2.34 Å, and lies 0.17 Å from a site of N, which in the perfect crystal has 4 neighbours at a mean 1.95 Å. The host's other largest moves are Ga by 0.40 Å and Ga by 0.30 Å.", "nearest_atoms_Å": ["F -0.86 -0.49 -0.63", "S 0.86 0.49 0.63", "Ga -0.88 -2.32 -1.40", "Ga -2.46 0.40 -1.40", "Ga 0.68 0.39 -1.69", "Ga 2.64 1.52 1.35", "Ga 0.70 -1.69 1.28", "Ga -1.11 1.45 1.28", "N -0.91 -2.48 0.62", "N -2.61 0.46 0.62"]}, "Bader_charges_and_volumes_in_HSE06": "F -0.86 e and 8.3 Å³; S -1.02 e and 19.5 Å³; the perfect host's Ga +1.69 e and 9.1 Å³; the perfect host's N -1.69 e and 13.7 Å³", "elastic_dipole_eV": {"HSE06": [24.5, 23.6, 25.5, 0.4, 0.7, 0.7], "DD-r²SCAN": [25.3, 24.4, 26.6, 0.5, 0.8, 0.8], "r²SCAN": [24.4, 23.5, 25.5, 0.4, 0.8, 0.7]}, "relaxation_volume_Å3": {"HSE06": 19.8, "DD-r²SCAN": 19.5, "r²SCAN": 20.0}, "slopes_of_the_formation_energy": {"meV_per_%_of_biaxial_strain": {"(0 0 1)": {"HSE06": -358, "DD-r²SCAN": -368, "r²SCAN": -359}}, "meV_per_%_of_strain_under_uniaxial_stress": {"[1 0 0], [1 1 0]": {"HSE06": -127, "DD-r²SCAN": -130, "r²SCAN": -127}, "[0 1 0]": {"HSE06": -110, "DD-r²SCAN": -112, "r²SCAN": -110}}}}], "agreement_of_the_methods": "Each of the defect's volumes and slopes has 3 methods. Of the 4 that aren't close to zero, they agree on every sign, and their range is a median 2% of the largest size.", "series_in_HSE06": {"hydrostatic_pressure": {"volume_change_%": [-1.5, 0.0, 1.5], "pressure_GPa": [3.09, 0.0, -2.88], "band_gap_eV": [3.341, 3.225, 3.11], "charge_0": {"change_in_formation_energy_meV": [374, 0, -362], "mean_distance_from_F_to_its_3_nearest_Ga_Å": [2.007, 2.011, 2.016], "mean_distance_from_S_to_its_4_nearest_Ga_Å": [2.256, 2.267, 2.277]}}, "biaxial_strain_on_(0 0 1)": {"strain_%": [-2.0, -1.0, 0.0, 1.0, 2.0], "stress_GPa": [-9.77, -4.71, 0.0, 4.37, 8.4], "volume_change_per_unit_strain": 1.52, "band_gap_eV": [3.321, 3.282, 3.225, 3.094, 2.944], "charge_0": {"change_in_formation_energy_meV": [733, 362, 0, -354, -698], "mean_distance_from_F_to_its_3_nearest_Ga_Å": [1.987, 1.999, 2.011, 2.023, 2.035], "mean_distance_from_S_to_its_4_nearest_Ga_Å": [2.247, 2.257, 2.267, 2.277, 2.288]}}, "uniaxial_stress_along_[1 0 0]_unless_another_is_named": {"strain_%": [-1.0, 0.0, 1.0], "stress_GPa": [-3.15, 0.0, 3.02], "volume_change_per_unit_strain": 0.52, "band_gap_eV": [3.206, 3.225, 3.166], "charge_0": {"direction": ["[0 1 0]", null, "[1 0 0]"], "change_in_formation_energy_meV": [111, 0, -126], "mean_distance_from_F_to_its_3_nearest_Ga_Å": [2.008, 2.011, 2.015], "mean_distance_from_S_to_its_4_nearest_Ga_Å": [2.264, 2.267, 2.27]}}}, "run_times": ["HSE06 relaxation and search for lower states of the perfect supercell, in the DFT code (156 atoms): 30 s on one H200.", "HSE06 relaxation and search for lower states, in the DFT code (157 atoms): 32 s on one H100.", "HSE06 relaxations and searches for lower states under strain of the perfect supercell, in the DFT code, 4 runs (156 atoms): 46 to 88 s each on one H200.", "HSE06 relaxations and searches for lower states under strain, in the DFT code (157 atoms): 196 s on one H100.", "DD-r²SCAN relaxation and search for lower states of the perfect supercell, in the DFT code (156 atoms): 40 s on one H200.", "DD-r²SCAN relaxation and search for lower states, in the DFT code (157 atoms): 40 s on one H100.", "r²SCAN relaxation and search for lower states of the perfect supercell, in the DFT code (156 atoms): 181 s on 8 vCPUs (AMD EPYC).", "r²SCAN relaxation and search for lower states, in the DFT code (157 atoms): 254 s on 8 vCPUs (AMD EPYC 9755)."]}